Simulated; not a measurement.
{"property": "nucleation of a metal on a surface: a small cluster, flat against heaped", "metal": "Sb", "atoms": 2, "substrate": "bare α-Al₂O₃(0001)", "series": ["Sb clusters on bare α-Al₂O₃(0001), by the number of atoms", "Clusters of 2 atoms on bare α-Al₂O₃(0001), by the metal", "Clusters of 2 Sb atoms, by the substrate"], "slab": "The slab was cut from the bulk crystal, with 4 Al–O₃–Al layers, of which the lowest is held. Its back is bare and relaxed. Its cell has 140 atoms.", "method": "Plane-wave PAW DFT, with a dipole correction, a 2×2 k-mesh and 0.03 eV of Gaussian smearing, from which the energies are extrapolated to none. r²SCAN+rVV10 (cutoff 570 eV) chose the structures. PBEsol (510 eV) and rev-vdW-DF2 (510 eV) relaxed those again wherever they give a value, with no wider search. All are on r²SCAN+rVV10's lattice. HSE06+D3(BJ) (510 eV) gives single points on r²SCAN+rVV10's structures. In the DFT code each final energy had a search for lower electronic states with collinear spins, which doesn't try every magnetic order. There is no spin–orbit, zero-point or thermal term, and no vibrations were calculated. The free atom is in each method's lowest state, which needn't be the real atom's.", "search": "The learned potentials PET-MAD-S v1.6.0 and PET-OMat-S v1.0.0 (with D3) and a third one relaxed 350 random, grown and altered starts, and any that split or came within 4.3 Å of its periodic image was dropped. r²SCAN+rVV10 at 450 eV on a 1×1 k-mesh shifted off Γ began to relax 16 of their low structures, and went on with 10, of which 7 had the full settings. A potential also chose some of the relaxations' steps, but every structure here ends on DFT's own forces (at most 0.06 eV/Å, or 0.08 in the other relaxed methods).", "definitions": "A cluster is heaped if an atom sits on top of others, or stands over 1.2 Å above one and clearly further from the slab, so an upright one counts. Any other is called flat, and can be tilted, puckered or even three-dimensional. Either may be a saddle. One under which a bond of the slab has parted counts apart, as reacted. Reactions, alloying and defects weren't searched for. But for their difference, the energies are of the lower of flat and heaped, and a positive binding is a gain.", "known_errors": "This method missed our own marks against measurements. In r²SCAN+rVV10, dimers' binding on metals had a median error of 47% (0.09 eV; always guessing the measured median gives 34%), too strong in 6 of 14, with the right sign in 10 of 11 changes over 0.1 eV. Lone atoms' binding, nearly all on metals, had a median error of 26% (0.53 eV; always guessing the measured median gives 15%), too strong in 21 of 26, with the right sign in 48 of 62 changes over 0.1 eV. Whether the flat cluster of six is the lower gave the observed wetting in 50 of 59 pairs, and wrongly said 'wets' in 9 and 'does not wet' in 0, while guessing that metals alone are wetted gets 50. No nitride, silica or passivated face was among these. A search of twice the effort from another seed, on 25 random pairs of this sort, ended over 0.1 eV lower for 8 of 129 structures and as much higher for 1 (by at most 1.2 eV, or 11% of that one's binding against free atoms). It found 6 forms that the first hadn't, and missed 3. With a denser mesh (and a metal one layer thicker) or a wider sheet, the binding per atom of 12 clusters of four against free atoms moved by at most 0.09 eV (2%). Heaped less flat moved by at most 0.11 eV (10% of its mean size), but for one case whose new search missed the lowest heap, by 2.0 eV.", "note": "Its flat form's atoms differ in height by 1.1 Å, so that form isn't a level layer.", "energies_eV": {"heaped less flat, for the whole cluster (positive if flat is lower)": {"r²SCAN+rVV10": 0.93, "PBEsol": 0.85, "rev-vdW-DF2": 0.84, "HSE06+D3(BJ)": 1.06}, "binding per atom, against lone adatoms": {"r²SCAN+rVV10": 1.02, "PBEsol": 1.18, "rev-vdW-DF2": 1.06, "HSE06+D3(BJ)": 1.07}, "binding of the last atom, against a lone adatom": {"r²SCAN+rVV10": 2.04, "PBEsol": 2.37, "rev-vdW-DF2": 2.11, "HSE06+D3(BJ)": 2.13}, "binding per atom, against free atoms": {"r²SCAN+rVV10": 2.12, "PBEsol": 2.35, "rev-vdW-DF2": 2.29, "HSE06+D3(BJ)": 2.25}}, "agreement_on_the_sign": {"heaped less flat, for the whole cluster (positive if flat is lower)": "all 4 methods agree", "binding per atom, against lone adatoms": "all 4 methods agree"}, "changes_of_form": ["Of the heaped structures that r²SCAN+rVV10 followed, 7 became flat. So the one that is given may be barely stable, or a saddle."], "structures_in_r²SCAN+rVV10": {"surface_cell_ang": [[12.58, 0.0], [-6.29, 10.89]], "flat": {"shape": "a line", "raised_atoms": 0, "distances_between_neighbours_ang": [2.58], "each_atom's_nearest_in_the_slab_ang": ["Al 2.71", "O 2.18"], "heights_over_the_clean_slab's_highest_atom_but_H_ang": [3.18, 2.05], "largest_move_of_a_slab_atom_but_H_ang": 0.49, "bader_charge_e": -0.02, "atoms'_Hirshfeld_moments_muB": [0.0, 0.0], "moment_of_the_cell_muB": 0.0, "highest_filled_and_lowest_empty_level_on_the_mesh_from_the_vacuum_eV": [-5.69, -3.47], "binding_within_the_cluster_lifted_off_and_frozen_eV": 2.75, "binding_of_that_frozen_cluster_to_the_slab_eV": 1.48, "distance_to_its_periodic_image_ang": 10.5, "atoms_from_its_middle_ang": ["Sb 0.16 -1.15 0.57", "Sb -0.16 1.15 -0.57"], "nearest_slab_atoms_ang": ["O -0.17 0.38 -2.61", "Al 0.13 -1.37 -2.14", "O 0.78 2.83 -2.80", "Al -0.79 3.45 -2.55", "O -2.06 2.35 -2.77", "O 2.39 0.82 -2.76"]}, "heaped": {"shape": "a line", "raised_atoms": 1, "distances_between_neighbours_ang": [2.46], "each_atom's_nearest_in_the_slab_ang": ["Al 5.34", "Al 2.88"], "heights_over_the_clean_slab's_highest_atom_but_H_ang": [5.51, 3.05], "largest_move_of_a_slab_atom_but_H_ang": 0.17, "bader_charge_e": 0.03, "atoms'_Hirshfeld_moments_muB": [0.0, 0.0], "moment_of_the_cell_muB": 0.0, "highest_filled_and_lowest_empty_level_on_the_mesh_from_the_vacuum_eV": [-6.06, -3.61], "binding_within_the_cluster_lifted_off_and_frozen_eV": 2.82, "binding_of_that_frozen_cluster_to_the_slab_eV": 0.48, "distance_to_its_periodic_image_ang": 12.6, "atoms_from_its_middle_ang": ["Sb 0.00 0.03 1.23", "Sb 0.00 -0.03 -1.23"], "nearest_slab_atoms_ang": ["Al 0.01 -0.06 -4.11"]}}, "states_in_HSE06+D3(BJ)": {"flat": {"moment_of_the_cell_muB": 0.0, "highest_filled_and_lowest_empty_level_on_the_mesh_from_the_vacuum_eV": [-5.94, -3.19]}, "heaped": {"moment_of_the_cell_muB": 0.0, "highest_filled_and_lowest_empty_level_on_the_mesh_from_the_vacuum_eV": [-6.4, -3.35]}, "clean slab": {"band_edges_from_the_vacuum_on_a_3x3_mesh_through_Gamma_eV": [-7.36, -1.19]}, "D3's_part_of_heaped_less_flat_which_can_jump_with_coordination_eV": 0.39}, "lone_adatom": {"binding_against_the_free_atom_eV": {"r²SCAN+rVV10": 1.1, "PBEsol": 1.17, "rev-vdW-DF2": 1.23, "HSE06+D3(BJ)": 1.18}, "in_r²SCAN+rVV10": {"each_atom's_nearest_in_the_slab_ang": ["O 2.16"], "heights_over_the_clean_slab's_highest_atom_but_H_ang": [2.01], "largest_move_of_a_slab_atom_but_H_ang": 0.42, "bader_charge_e": 0.0, "atoms'_Hirshfeld_moments_muB": [0.9], "moment_of_the_cell_muB": 1.0, "highest_filled_and_lowest_empty_level_on_the_mesh_from_the_vacuum_eV": [-5.03, -3.16]}}, "free_atom's_unpaired_electrons": {"r²SCAN+rVV10": 3.0, "PBEsol": 3.0, "rev-vdW-DF2": 3.0, "HSE06+D3(BJ)": 3.0}, "clean_slab_in_r²SCAN+rVV10": {"band_edges_from_the_vacuum_on_a_3x3_mesh_through_Gamma_eV": [-6.64, -1.28]}, "run_times": ["relaxations with a learned potential, and not DFT, 6 runs (141 to 142 atoms): 1 to 10 s each on one shared H100.", "search for a cluster's structures on the learned potential PET-MAD-S v1.6.0, 2 runs (141 to 142 atoms): 630 to 767 s each on 8 vCPUs (AMD EPYC).", "search for a cluster's structures on the learned potential PET-OMat-S v1.0.0, 2 runs (141 to 142 atoms): 287 to 736 s each on 8 vCPUs (AMD EPYC).", "r²SCAN+rVV10 points of a first look at a cluster, in the DFT code, 10 runs (141 to 142 atoms): 183 to 297 s each on 8 vCPUs (AMD EPYC 9755, Intel Xeon).", "r²SCAN+rVV10 points of a first look at a cluster (first steps chosen on PET-MAD-S v1.6.0, corrected to them), in the DFT code, 9 runs (141 to 142 atoms): 162 to 311 s each on 8 vCPUs (AMD EPYC 9755, Intel Xeon).", "r²SCAN+rVV10 points of a first look at a cluster (first steps chosen on PET-OMat-S v1.0.0, corrected to them), in the DFT code, 4 runs (141 to 142 atoms): 187 to 361 s each on 8 vCPUs (AMD EPYC 9755, Intel Xeon).", "r²SCAN+rVV10 points that relax a cluster (first steps chosen on PET-OMat-S v1.0.0, corrected to them), in the DFT code, 3 runs (141 to 142 atoms): 93 to 395 s each on 8 vCPUs (AMD EPYC, Intel Xeon).", "r²SCAN+rVV10 points that relax a cluster, in the DFT code, 5 runs (141 to 142 atoms): 61 to 166 s each on 8 vCPUs (AMD EPYC 9755, Intel Xeon).", "r²SCAN+rVV10 points that relax a cluster (first steps chosen on PET-MAD-S v1.6.0, corrected to them), in the DFT code, 6 runs (141 to 142 atoms): 34 to 848 s each on 8 vCPUs (AMD EPYC, AMD EPYC 9755, Intel Xeon).", "r²SCAN+rVV10 points that relax a cluster, with the search for lower states (first steps chosen on PET-OMat-S v1.0.0, corrected to them), in the DFT code, 3 runs (141 to 142 atoms): 252 to 771 s each on 16 vCPUs (AMD EPYC, Intel Xeon).", "r²SCAN+rVV10 points that relax a cluster, with the search for lower states, in the DFT code, 6 runs (142 atoms): 289 to 962 s each on 16 vCPUs (AMD EPYC, Intel Xeon 6975P-C).", "r²SCAN+rVV10 points that relax a cluster, with the search for lower states (first steps chosen on PET-MAD-S v1.6.0, corrected to them), in the DFT code, 2 runs (141 to 142 atoms): 1,218 to 1,260 s each on 16 vCPUs (Intel Xeon).", "PBEsol points that relax a cluster, with the search for lower states, in the DFT code, 2 runs (142 atoms): 210 to 247 s each on 16 vCPUs (Intel Xeon, Intel Xeon 6975P-C).", "rev-vdW-DF2 points that relax a cluster, with the search for lower states, in the DFT code, 2 runs (142 atoms): 236 to 294 s each on 16 vCPUs (Intel Xeon, Intel Xeon 6975P-C).", "HSE06+D3(BJ) single point of a cluster on its slab, with the search for lower states, in the DFT code, 3 runs (141 to 142 atoms): 1,130 to 1,842 s each on 32 vCPUs (AMD EPYC, AMD EPYC 9755).", "r²SCAN+rVV10 single points of a cluster lifted off its slab, with the search for lower states, in the DFT code, 2 runs (2 atoms): 73 to 133 s each on 8 vCPUs (AMD EPYC, Intel Xeon).", "r²SCAN+rVV10 relaxation of a clean slab (140 atoms): 141 s on 16 vCPUs (AMD EPYC).", "test of whether clusters break a slab's bonds, on the learned potential PET-MAD-S v1.6.0 (144 atoms): 228 s on 4 vCPUs (Intel Xeon).", "test of whether clusters break a slab's bonds, on the learned potential PET-OMat-S v1.0.0 (144 atoms): 200 s on 4 vCPUs (Intel Xeon).", "drawing of a cluster's random starts, 14 runs (141 to 146 atoms): 3 to 5 s each on 4 vCPUs (AMD EPYC, Intel Xeon).", "PBEsol relaxation of a clean slab, 2 runs (140 atoms): 16 to 102 s each on 16 vCPUs (AMD EPYC).", "PBEsol points that relax a cluster, with the search for lower states (first steps chosen on PET-OMat-S v1.0.0, corrected to them), in the DFT code (141 atoms): 304 s on 16 vCPUs (Intel Xeon).", "rev-vdW-DF2 relaxation of a clean slab, 2 runs (140 atoms): 31 to 101 s each on 16 vCPUs (AMD EPYC).", "rev-vdW-DF2 points that relax a cluster, with the search for lower states (first steps chosen on PET-OMat-S v1.0.0, corrected to them), in the DFT code (141 atoms): 165 s on 16 vCPUs (AMD EPYC).", "r²SCAN+rVV10 single point of a clean slab, with the search for lower states, in the DFT code (140 atoms): 116 s on 16 vCPUs (AMD EPYC).", "r²SCAN+rVV10 states of a free atom in the DFT code (1 atoms): 58 s on 8 vCPUs (AMD EPYC).", "r²SCAN+rVV10 single point of a clean slab, for its band edges, in the DFT code (140 atoms): 9 s on one H200.", "PBEsol single point of a clean slab, with the search for lower states, in the DFT code (140 atoms): 68 s on 16 vCPUs (AMD EPYC).", "PBEsol states of a free atom in the DFT code (1 atoms): 46 s on 8 vCPUs (Intel Xeon).", "rev-vdW-DF2 single point of a clean slab, with the search for lower states, in the DFT code (140 atoms): 81 s on 16 vCPUs (AMD EPYC).", "rev-vdW-DF2 states of a free atom in the DFT code (1 atoms): 109 s on 8 vCPUs (Intel Xeon).", "HSE06+D3(BJ) single point of a clean slab, with the search for lower states, in the DFT code (140 atoms): 42 s on one H200.", "HSE06+D3(BJ) states of a free atom in the DFT code (1 atoms): 38 s on 8 vCPUs (Intel Xeon).", "HSE06+D3(BJ) single point of a clean slab, for its band edges, in the DFT code (140 atoms): 13 s on one H200."]}